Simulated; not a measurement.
{"property": "nucleation of a metal on a surface: a small cluster, flat against heaped", "metal": "Ru", "atoms": 4, "substrate": "hydroxylated monoclinic HfO₂(-111), with 2.3 terminal OH and 2.3 bridging OH per nm²", "series": ["Ru clusters on hydroxylated monoclinic HfO₂(-111), with 2.3 terminal OH and 2.3 bridging OH per nm², by the number of atoms", "Clusters of 4 atoms on hydroxylated monoclinic HfO₂(-111), with 2.3 terminal OH and 2.3 bridging OH per nm², by the metal", "Clusters of 4 Ru atoms, by the substrate"], "slab": "The slab was cut from the bulk crystal, with 3 trilayers, of which the lowest is held. Water was split on it, at places that were sought with the learned potential PET-MAD and ranked in r²SCAN+rVV10. Its back has the same ending, which is held too. Its cell has 126 atoms. A terminal OH can lean over to bridge two Hf at almost no change of energy, so an adsorbate can move it. On the like face of ZrO₂ every OH is bridging.", "method": "Plane-wave PAW DFT, with a dipole correction, a 2×2 k-mesh and 0.03 eV of Gaussian smearing, from which the energies are extrapolated to none. r²SCAN+rVV10 (cutoff 570 eV) chose the structures. PBEsol (510 eV) and rev-vdW-DF2 (510 eV) relaxed those again wherever they give a value, with no wider search. All are on r²SCAN+rVV10's lattice. HSE06+D3(BJ) (510 eV) gives single points on r²SCAN+rVV10's structures. In the DFT code each final energy had a search for lower electronic states with collinear spins, which doesn't try every magnetic order. There is no spin–orbit, zero-point or thermal term, and no vibrations were calculated. The free atom is in each method's lowest state, which needn't be the real atom's.", "search": "The learned potentials PET-MAD-S v1.6.0 and PET-OMat-S v1.0.0 (with D3) and a third one relaxed 490 random, grown and altered starts, and any that split or came within 4.3 Å of its periodic image was dropped. r²SCAN+rVV10 at 450 eV on a 1×1 k-mesh shifted off Γ began to relax 28 of their low structures, and went on with 9, of which 5 had the full settings. A potential also chose some of the relaxations' steps, but every structure here ends on DFT's own forces (at most 0.06 eV/Å, or 0.08 in the other relaxed methods).", "definitions": "A cluster is heaped if an atom sits on top of others, or stands over 1.2 Å above one and clearly further from the slab, so an upright one counts. Any other is called flat, and can be tilted, puckered or even three-dimensional. Either may be a saddle. One under which a bond of the slab has parted counts apart, as reacted. Reactions, alloying and defects weren't searched for. But for their difference, the energies are of the lower of flat and heaped, and a positive binding is a gain.", "known_errors": "This method missed our own marks against measurements. In r²SCAN+rVV10, dimers' binding on metals had a median error of 47% (0.09 eV; always guessing the measured median gives 34%), too strong in 6 of 14, with the right sign in 10 of 11 changes over 0.1 eV. Lone atoms' binding, nearly all on metals, had a median error of 26% (0.53 eV; always guessing the measured median gives 15%), too strong in 21 of 26, with the right sign in 48 of 62 changes over 0.1 eV. Whether the flat cluster of six is the lower gave the observed wetting in 50 of 59 pairs, and wrongly said 'wets' in 9 and 'does not wet' in 0, while guessing that metals alone are wetted gets 50. No nitride, silica or passivated face was among these. A search of twice the effort from another seed, on 25 random pairs of this sort, ended over 0.1 eV lower for 8 of 129 structures and as much higher for 1 (by at most 1.2 eV, or 11% of that one's binding against free atoms). It found 6 forms that the first hadn't, and missed 3. With a denser mesh (and a metal one layer thicker) or a wider sheet, the binding per atom of 12 clusters of four against free atoms moved by at most 0.09 eV (2%). Heaped less flat moved by at most 0.11 eV (10% of its mean size), but for one case whose new search missed the lowest heap, by 2.0 eV.", "doubts": ["Some of these results are doubtful; see the notes after them."], "energies_eV": {"heaped less flat, for the whole cluster (positive if flat is lower)": {"r²SCAN+rVV10": 0.07, "PBEsol": 0.45, "rev-vdW-DF2": 0.38}, "binding per atom, against lone adatoms": {"r²SCAN+rVV10": 1.07, "PBEsol": 1.47, "rev-vdW-DF2": 1.38}, "binding of the last atom, against a lone adatom": {"r²SCAN+rVV10": 1.92, "PBEsol": 2.94, "rev-vdW-DF2": 2.76}, "energy per atom over the bulk metal": {"r²SCAN+rVV10": 2.88, "PBEsol": 3.1, "rev-vdW-DF2": 2.93}, "binding per atom, against free atoms": {"r²SCAN+rVV10": 3.79, "PBEsol": 4.67, "rev-vdW-DF2": 4.23}, "binding against two clusters, of 2 and 2 atoms": {"r²SCAN+rVV10": 3.06, "PBEsol": 3.16, "rev-vdW-DF2": 2.98}}, "agreement_on_the_sign": {"heaped less flat, for the whole cluster (positive if flat is lower)": "all 3 methods agree", "binding per atom, against lone adatoms": "all 3 methods agree"}, "changes_of_form": ["In HSE06+D3(BJ) the flat cluster gave no value."], "reacted_over_the_lowest_intact_in_r²SCAN+rVV10_eV": -0.73, "structures_in_r²SCAN+rVV10": {"surface_cell_ang": [[11.87, 0.0], [-4.94, 11.03]], "flat": {"shape": "planar", "raised_atoms": 0, "distances_between_neighbours_ang": [2.26, 2.3, 2.31, 2.34, 3.22, 3.28], "each_atom's_nearest_in_the_slab_ang": ["O 2.13", "O 2.11", "O 2.16", "O 2.26"], "heights_over_the_clean_slab's_highest_atom_but_H_ang": [0.83, 0.92, 0.67, 1.02], "largest_move_of_a_slab_atom_but_H_ang": 1.52, "bader_charge_e": 0.29, "atoms'_Hirshfeld_moments_muB": [1.2, 1.9, 1.0, 1.8], "moment_of_the_cell_muB": 6.0, "highest_filled_and_lowest_empty_level_on_the_mesh_from_the_vacuum_eV": [-3.94, -3.17], "binding_within_the_cluster_lifted_off_and_frozen_eV": 10.28, "binding_of_that_frozen_cluster_to_the_slab_eV": 4.87, "distance_to_its_periodic_image_ang": 9.2, "atoms_from_its_middle_ang": ["Ru 1.16 -1.10 -0.03", "Ru -1.16 1.13 0.06", "Ru -1.13 -1.19 -0.19", "Ru 1.14 1.15 0.16"], "nearest_slab_atoms_ang": ["O -2.47 2.50 -0.89", "O 2.63 -2.43 -0.79", "O -1.62 -2.49 -1.84", "O 2.01 2.48 -1.44", "O -0.65 1.39 -2.39", "Hf -0.19 -0.67 -2.56", "H 3.47 -2.47 -0.32", "H -3.79 -0.75 -0.88", "H -3.10 3.07 -0.45", "H 2.54 3.28 -1.09", "O 1.80 -0.09 -2.88", "O 0.87 -2.54 -2.78", "Hf -2.71 1.77 -2.86", "H 1.81 -4.27 -1.00"]}, "heaped": {"shape": "three-dimensional", "raised_atoms": 1, "distances_between_neighbours_ang": [2.32, 2.32, 2.38, 2.48, 2.6, 2.78], "each_atom's_nearest_in_the_slab_ang": ["O 2.17", "O 2.10", "H 3.90", "O 2.12, O 2.13"], "heights_over_the_clean_slab's_highest_atom_but_H_ang": [1.02, 0.83, 2.47, 0.29], "largest_move_of_a_slab_atom_but_H_ang": 2.31, "bader_charge_e": 0.23, "atoms'_Hirshfeld_moments_muB": [1.6, 1.5, 1.9, 0.9], "moment_of_the_cell_muB": 6.0, "highest_filled_and_lowest_empty_level_on_the_mesh_from_the_vacuum_eV": [-3.84, -3.09], "binding_within_the_cluster_lifted_off_and_frozen_eV": 9.91, "binding_of_that_frozen_cluster_to_the_slab_eV": 5.17, "distance_to_its_periodic_image_ang": 9.6, "atoms_from_its_middle_ang": ["Ru 1.46 -0.60 -0.13", "Ru -0.78 -1.16 -0.32", "Ru -0.29 0.40 1.32", "Ru -0.39 1.35 -0.86"], "nearest_slab_atoms_ang": ["O -0.94 -1.96 -2.25", "O 0.07 1.83 -2.87", "O -0.88 3.36 -1.36", "O 3.19 -1.52 -1.04", "Hf 0.41 -0.24 -2.90", "H -3.10 -0.08 -1.34", "H 4.00 -1.63 -0.52", "H -1.28 3.99 -0.74", "Hf -2.02 2.29 -3.11", "O 2.42 0.40 -3.05", "O -3.67 -0.76 -1.75", "O 1.53 -2.05 -3.06", "O -1.71 0.21 -3.74", "Hf 0.87 3.85 -2.77"]}, "reacted": {"shape": "planar", "distances_between_neighbours_ang": [2.22, 2.26, 2.28, 2.3, 3.19, 3.22], "each_atom's_nearest_in_the_slab_ang": ["H 1.59, O 1.96", "O 2.12", "O 2.15", "O 2.29"], "heights_over_the_clean_slab's_highest_atom_but_H_ang": [0.87, 0.88, 0.67, 1.05], "slab_bonds_parted": {"H–O": 1}, "largest_move_of_a_slab_atom_but_H_ang": 1.04, "bader_charge_e": 0.88, "atoms'_Hirshfeld_moments_muB": [0.6, 0.9, 0.6, 1.6], "moment_of_the_cell_muB": 4.0, "highest_filled_and_lowest_empty_level_on_the_mesh_from_the_vacuum_eV": [-4.6, -4.04], "distance_to_its_periodic_image_ang": 9.2, "atoms_from_its_middle_ang": ["Ru -1.18 1.10 0.00", "Ru 1.16 -1.07 0.01", "Ru -1.09 -1.17 -0.20", "Ru 1.11 1.14 0.19"], "nearest_slab_atoms_ang": ["H -1.56 1.05 1.54", "O -2.63 2.10 -0.86", "O 2.68 -2.31 -0.79", "O -1.54 -2.46 -1.85", "O 2.01 2.49 -1.43", "O -0.52 1.39 -2.33", "Hf -0.13 -0.65 -2.64", "H 3.52 -2.35 -0.32", "H -3.77 -0.64 -0.91", "H 2.56 3.28 -1.08", "O 1.87 -0.08 -2.86", "O 0.93 -2.51 -2.77", "Hf -2.68 1.79 -2.76"]}}, "states_in_HSE06+D3(BJ)": {"heaped": {"moment_of_the_cell_muB": 6.0, "highest_filled_and_lowest_empty_level_on_the_mesh_from_the_vacuum_eV": [-4.09, -2.63]}, "clean slab": {"band_edges_from_the_vacuum_on_a_2x2_mesh_through_Gamma_eV": [-7.74, -1.76]}}, "lone_adatom": {"binding_against_the_free_atom_eV": {"r²SCAN+rVV10": 2.72, "PBEsol": 3.2, "rev-vdW-DF2": 2.85, "HSE06+D3(BJ)": 2.47}, "in_r²SCAN+rVV10": {"each_atom's_nearest_in_the_slab_ang": ["O 2.05, O 2.07"], "heights_over_the_clean_slab's_highest_atom_but_H_ang": [0.12], "largest_move_of_a_slab_atom_but_H_ang": 0.99, "bader_charge_e": 0.21, "atoms'_Hirshfeld_moments_muB": [1.9], "moment_of_the_cell_muB": 2.0, "highest_filled_and_lowest_empty_level_on_the_mesh_from_the_vacuum_eV": [-4.66, -2.92]}}, "free_atom's_unpaired_electrons": {"r²SCAN+rVV10": 4.0, "PBEsol": 4.0, "rev-vdW-DF2": 4.0, "HSE06+D3(BJ)": 4.0}, "bulk_metal_cohesive_energy_eV": {"r²SCAN+rVV10": 6.67, "PBEsol": 7.77, "rev-vdW-DF2": 7.16}, "clean_slab_in_r²SCAN+rVV10": {"band_edges_from_the_vacuum_on_a_2x2_mesh_through_Gamma_eV": [-7.01, -2.15]}, "other_runs": "Those of the lone adatom, the clean slab and the other references are in this pair's record of two atoms, and each smaller cluster's in its own.", "notes_on_the_results": {"doubts": ["The lone adatom is only metastable. A separate search found one that stretches or opens a bond of the surface, and is more strongly bound by 0.51 eV in PBEsol (14% of its binding), 0.48 eV in rev-vdW-DF2 (14% of its binding) and 0.47 eV in r²SCAN+rVV10 (15% of its binding).", "With 2, 3 and 4 Ru a reacted structure lies lower in r²SCAN+rVV10, so the intact ones that the energies use are only metastable."]}, "run_times": ["relaxations with a learned potential, and not DFT, 5 runs (130 atoms): 2 to 26 s each on one shared H100.", "search for a cluster's structures on the learned potential PET-MAD-S v1.6.0 (130 atoms): 899 s on 8 vCPUs (AMD EPYC).", "search for a cluster's structures on the learned potential PET-OMat-S v1.0.0 (130 atoms): 1,469 s on 8 vCPUs (AMD EPYC).", "r²SCAN+rVV10 points of a first look at a cluster, in the DFT code, 9 runs (130 atoms): 511 to 1,306 s each on 8 vCPUs (AMD EPYC, Intel Xeon).", "r²SCAN+rVV10 points of a first look at a cluster (first steps chosen on PET-MAD-S v1.6.0, corrected to them), in the DFT code, 7 runs (130 atoms): 585 to 992 s each on 8 vCPUs (AMD EPYC, Intel Xeon).", "r²SCAN+rVV10 points of a first look at a cluster (first steps chosen on PET-OMat-S v1.0.0, corrected to them), in the DFT code, 3 runs (130 atoms): 594 to 713 s each on 8 vCPUs (AMD EPYC).", "r²SCAN+rVV10 points of a first look at a cluster (first steps chosen on PET-MAD-S v1.6.0, corrected to them), in the DFT code, 3 runs (130 atoms): 566 to 1,286 s each on 16 vCPUs (AMD EPYC, Intel Xeon).", "r²SCAN+rVV10 points of a first look at a cluster, in the DFT code, 5 runs (130 atoms): 325 to 829 s each on 16 vCPUs (AMD EPYC, Intel Xeon).", "r²SCAN+rVV10 points of a first look at a cluster (first steps chosen on PET-OMat-S v1.0.0, corrected to them), in the DFT code (130 atoms): 344 s on 16 vCPUs (AMD EPYC).", "r²SCAN+rVV10 points that relax a cluster (first steps chosen on PET-MAD-S v1.6.0, corrected to them), in the DFT code, 5 runs (130 atoms): 491 to 2,161 s each on 8 vCPUs (AMD EPYC, Intel Xeon).", "r²SCAN+rVV10 points that relax a cluster, in the DFT code, 3 runs (130 atoms): 422 to 487 s each on 8 vCPUs (AMD EPYC, Intel Xeon).", "r²SCAN+rVV10 points that relax a cluster (first steps chosen on PET-OMat-S v1.0.0, corrected to them), in the DFT code (130 atoms): 467 s on 8 vCPUs (Intel Xeon).", "r²SCAN+rVV10 points that relax a cluster, with the search for lower states (first steps chosen on PET-MAD-S v1.6.0, corrected to them), in the DFT code, 3 runs (130 atoms): 2,506 to 3,221 s each on 16 vCPUs (AMD EPYC, Intel Xeon).", "r²SCAN+rVV10 points that relax a cluster, with the search for lower states, in the DFT code, 2 runs (130 atoms): 3,870 to 7,955 s each on 16 vCPUs (Intel Xeon).", "PBEsol points that relax a cluster, with the search for lower states (first steps chosen on PET-MAD-S v1.6.0, corrected to them), in the DFT code (130 atoms): 3,241 s on 16 vCPUs (AMD EPYC 9755).", "rev-vdW-DF2 points that relax a cluster, with the search for lower states (first steps chosen on PET-MAD-S v1.6.0, corrected to them), in the DFT code (130 atoms): 1,668 s on 16 vCPUs (AMD EPYC).", "HSE06+D3(BJ) single point, with no result as it ran out of memory: 3,577 s on 32 vCPUs (Intel Xeon).", "HSE06+D3(BJ) single point, with no result as it ran out of memory: 8,979 s on 60 vCPUs (Intel Xeon).", "r²SCAN+rVV10 single points of a cluster lifted off its slab, with the search for lower states, in the DFT code, 2 runs (4 atoms): 571 to 652 s each on 8 vCPUs (AMD EPYC 9755).", "PBEsol points that relax a cluster, with the search for lower states, in the DFT code (130 atoms): 3,123 s on 16 vCPUs (AMD EPYC 9755).", "rev-vdW-DF2 points that relax a cluster, with the search for lower states, in the DFT code (130 atoms): 1,786 s on 16 vCPUs (AMD EPYC).", "HSE06+D3(BJ) single point, with no result as it passed its time limit: 28,804 s on 32 vCPUs (Intel Xeon).", "HSE06+D3(BJ) single point of a cluster on its slab, with the search for lower states, in the DFT code (130 atoms): 748 s on one H100."]}